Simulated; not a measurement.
{"property": "local vibrational modes of a defect", "host": "α-Al₂O₃", "formula": "Al2O3", "defect": "C on a site of Al", "symbol": "C_Al", "charge": "+3", "space_group_of_the_host": "R-3c", "series": ["Local modes of an atom on a site of Al in α-Al₂O₃", "Local modes of C_Al in α-Al₂O₃, by charge", "Local modes of C_Al(+3) across hosts"], "method": "Every value is calculated by DFT, and not measured, in the plane-wave PAW program VASP 6.6.1, and is in the meta-GGA r²SCAN unless it's under another method's name. The cell has 80 sites, on the lattice of r²SCAN in our DFT code, with one mean-value k-point, a cutoff of 500 eV and the PAW files Al, C_GW_new and O_GW_new. Its charge has a uniform background, and its forces no correction for that. Each run began with a rough one in PBEsol, from neutral atoms, whose mismatch in charge can set off a BRMIX warning there. The form and spin that it starts from were the lowest at this charge in HSE06, in a search of many sites, shapes and spins in our DFT code, on an earlier build, in which this charge is stable for some Fermi levels. That leaves out states whose carrier spreads into the host's bands. Such a search misses a lower form in about 4% of cases. r²SCAN relaxed that start, and moved the light atom (C#1) by ±0.02 Å along three axes. The other force constants began as the perfect supercell's in r²SCAN, with guessed springs for new bonds. Those that a local mode needs were then calculated, by further moves along it, until at least 95% of it lay along calculated moves. That analysis is by our own code. To compare methods, the screened hybrid HSE06 and the GGAs PBEsol and RPBE were each set to relax the defect in that cell, and to move it there along the highest of those modes, up to three (only the highest of a degenerate set), allowing for a small change in their shape. All keep that one lattice. Each method's own would change its values. There is no dispersion term, spin–orbit coupling, temperature or zero-point expansion of the lattice.", "lab_check": "For modes of heavier atoms, r²SCAN passed a check against 45 measured lines in semiconductors, with none in an oxide. It found no mode for one. Its harmonic values of the rest were 2.0% off on average and 9% at worst, and its changes between defects in one host were 8% off, with the right sign in 269 of the 270 that were over 3%. HSE06 was about 2% off, and PBEsol and RPBE 3 to 4% too low. Over both H and heavier atoms, 45 isotope shifts were 4.6% off. Most of the measured lines were read in abstracts, reviews and tables, and no mode in a gap of the host's bands was among them.", "known_error": "In 95 defects in oxides, nitrides and other crystals with wide gaps, a cell of about twice this size changed local modes by 0.5% on average and 2.6% at most, but for one that relaxed otherwise. A 2×2×2 k-mesh changed those of about 120 defects by 0.2% on average and 3% at most. Harder PAW files at 950 eV changed 115 defects' modes by 0.5% on average and 7% at most. Moving every atom changed three defects' by at most 0.2%. A mode near a band's edge can count as local in one cell and not in another, and one can be missed if it's weakly localised, above all in a gap, or if it lies mostly on a displaced neighbour. Under 1,000 cm⁻¹ HSE06's values, which come from its forces, are now and then rough. ", "definitions": "A local mode here lies outside the perfect crystal's phonon bands (over 1% above their top, or in a gap and 2.5% clear of them), and has at least 30% of its kinetic energy on the light atoms and their neighbours. The defect's other atoms may have modes of their own, which are given apart, and only where they were calculated and lie over 2% above the bands. The point group is that of the atoms within about 3 Å of the defect, to 0.05 Å. Modes that it makes degenerate are given as one, at their mean, since the cell's shape and its k-points can split them, and can lower the point group too. Wavenumbers are harmonic unless they're called anharmonic, and are for each element's commonest isotope. Whether a mode shows in infrared absorption or Raman scattering isn't calculated. A light atom's force constants and own wavenumbers are with every other atom held, along its three principal axes, and aren't lines of a spectrum. Its quartiles are those of the wavenumbers among which its kinetic energy along that axis is shared once all atoms move. Inside the host's bands these are rough, since they rest mostly on the perfect crystal's force constants, and are no sharp lines. A small v is a vacancy.", "notes": ["In the search this charge was not stable in r²SCAN, so it may not occur in equilibrium."], "structure_in_r²SCAN": {"shape": "One C lies 0.80 Å from a 6-fold site of Al, with 3 O at 1.30 Å.", "point_group": "C1, but within 0.15 Å of C3", "atoms_Å": {"C#1": "0.000 0.000 0.000", "O#2": "0.644 -1.124 -0.020", "O#3": "0.642 1.127 -0.021", "O#4": "-1.300 -0.002 0.028", "O#5": "-1.643 -2.629 4.264", "O#6": "-1.468 2.756 4.266", "O#7": "-0.837 1.337 2.334", "O#8": "1.490 0.049 2.291"}, "largest_force_left_eV/Å": 0.009}, "electrons_in_r²SCAN": {"net_spin_μB": 2, "moments_in_the_atoms'_spheres_μB": {"O#5": 0.19, "O#6": 0.17, "O#7": 0.52, "O#8": 0.2}, "least_gap_within_one_spin_at_the_k_point_eV": 0.39, "energies_of_other_net_spins_above_it_unrelaxed_eV": {"0 μB, with every electron paired (opposed spins weren't tried, and may lie lower)": 0.76, "4 μB": 5.04}}, "top_of_the_host's_phonon_bands_in_r²SCAN": "877 cm⁻¹, from the force constants of a perfect cell of 190 sites. Those lack the long-range field of the longest longitudinal optical waves, which may lie higher, or in a gap. Without that field a gap among the optical bands can also close, and a mode in it then isn't listed.", "local_modes": [{"r²SCAN_wavenumber_cm⁻¹": 1402, "degeneracy": 1, "lies": "60% above the host's phonon bands", "shares_of_its_kinetic_energy": {"C#1": 0.75, "O#2": 0.12, "O#3": 0.1}, "moves_for_a_longest_of_1": {"C#1": "-0.11 0.99 0.00", "O#2": "0.16 -0.31 0.00", "O#3": "-0.10 -0.29 0.01", "O#4": "0.03 -0.08 -0.01"}, "changes_of_bonds_with_those_moves": {"C#1–O#2": 1.27, "C#1–O#3": -1.11, "C#1–O#4": -0.15}, "direction_of_C#1's_move": "90° from the c axis", "isotopes_in_r²SCAN": [{"change": "¹³C in place of ¹²C at C#1", "wavenumber_cm⁻¹": 1361, "shift_cm⁻¹": -40.9}], "by_method_cm⁻¹": {"r²SCAN": 1402, "HSE06": 1450, "PBEsol": 1387, "RPBE": 1373}, "methods'_range_as_%_of_their_mean": 5.5}, {"r²SCAN_wavenumber_cm⁻¹": 1383, "degeneracy": 1, "lies": "58% above the host's phonon bands", "shares_of_its_kinetic_energy": {"C#1": 0.75, "O#4": 0.14, "O#3": 0.06, "O#2": 0.03}, "moves_for_a_longest_of_1": {"C#1": "0.99 0.11 -0.03", "O#2": "-0.16 0.10 0.01", "O#3": "-0.17 -0.17 0.00", "O#4": "-0.38 -0.02 0.01"}, "changes_of_bonds_with_those_moves": {"C#1–O#2": -0.56, "C#1–O#3": -0.82, "C#1–O#4": 1.37}, "direction_of_C#1's_move": "88° from the c axis", "isotopes_in_r²SCAN": [{"change": "¹³C in place of ¹²C at C#1", "wavenumber_cm⁻¹": 1343, "shift_cm⁻¹": -40.3}, {"change": "¹⁸O in place of ¹⁶O at O#4", "wavenumber_cm⁻¹": 1373, "shift_cm⁻¹": -10.3}], "by_method_cm⁻¹": {"r²SCAN": 1383, "HSE06": 1428, "PBEsol": 1380, "RPBE": 1367}, "methods'_range_as_%_of_their_mean": 4.4}, {"r²SCAN_wavenumber_cm⁻¹": 1046, "degeneracy": 1, "lies": "19% above the host's phonon bands", "motion": "It's mostly a motion of other atoms, with under a tenth of its kinetic energy on C#1.", "shares_of_its_kinetic_energy": {"O#4": 0.34, "O#2": 0.33, "O#3": 0.33}, "moves_for_a_longest_of_1": {"O#2": "0.52 -0.84 -0.04", "O#3": "0.47 0.87 -0.04", "O#4": "-1.00 -0.01 0.01"}, "changes_of_bonds_with_those_moves": {"C#1–O#2": 0.97, "C#1–O#3": 0.99, "C#1–O#4": 1.02}, "by_method_cm⁻¹": {"r²SCAN": 1046, "HSE06": 1076, "PBEsol": 1034, "RPBE": 1028}, "methods'_range_as_%_of_their_mean": 4.6}], "light_atoms_in_r²SCAN": [{"atom": "C#1", "neighbours_Å": {"O#2": 1.296, "O#3": 1.297, "O#4": 1.3}, "principal_axes": [{"axis": "0.07 -1.00 0.00", "force_constant_eV/Å²": 67.1, "own_wavenumber_cm⁻¹": 1233, "quartiles_cm⁻¹": [870, 1400, 1400]}, {"axis": "1.00 0.07 -0.03", "force_constant_eV/Å²": 65.1, "own_wavenumber_cm⁻¹": 1215, "quartiles_cm⁻¹": [860, 1380, 1380]}, {"axis": "0.03 0.00 1.00", "force_constant_eV/Å²": 23.7, "own_wavenumber_cm⁻¹": 734, "quartiles_cm⁻¹": [620, 820, 830]}]}], "bonds_by_method_Å": {"mean from C#1 to O#2, O#3 and O#4": {"r²SCAN": 1.298, "HSE06": 1.292, "PBEsol": 1.301, "RPBE": 1.305}}, "host_crystal": {"primitive_cell_Å": ["-4.7596 0.0000 0.0000", "2.3798 -4.1219 0.0000", "-2.3798 1.3740 4.3321"], "supercell_matrices": {"80 sites": [[-2, -2, 0], [-2, 0, 0], [0, 0, -2]]}}, "run_times": ["r²SCAN relaxation, force constants and local modes, in VASP, in the small cell (80 atoms): 4,889 s on 16 vCPUs (AMD EPYC).", "HSE06 relaxation and displacements, in VASP, in the small cell (80 atoms): 3,212 s on 32 vCPUs (AMD EPYC).", "PBEsol relaxation and displacements, in VASP, in the small cell (80 atoms): 725 s on 16 vCPUs (AMD EPYC).", "RPBE relaxation and displacements, in VASP, in the small cell (80 atoms): 1,168 s on 16 vCPUs (AMD EPYC).", "r²SCAN single point at another spin, in VASP, in the small cell, 2 runs (80 atoms): 123 to 307 s each on 16 vCPUs (AMD EPYC, Intel Xeon)."]}